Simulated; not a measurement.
{"property": "the binding of an adsorbed atom to a step, and its effect on the step's energy", "crystal": "bcc W", "terrace": "(110)", "step": "the step along [1-11]", "guest": "C", "series": ["Adsorbed atoms at the step along [1-11] on W(110), by the guest", "C adsorbed at steps, by the surface and its step"], "method": "Plane-wave PAW DFT in VASP 6.6.1, in r²SCAN+rVV10, PBEsol and RPBE, with the datasets C and W_sv (made for PBE), a cutoff of 400 eV and 0.3 eV of first-order Methfessel–Paxton smearing, from which the energies are extrapolated to none. In rVV10, b is 11.95. PBEsol relaxed the atoms, keeping their symmetry, until no force passed 0.020 eV/Å, with rough real-space projectors and 8 k-points in the whole zone. Each method's energy is a single point on that structure, stretched to the method's own bulk lattice, on 18 k-points in PBEsol and as dense a mesh in the others. The runs have no spin. There is no spin–orbit, zero-point or thermal term. No reconstruction was tried, though some real faces and edges have one. The slab is a (5 4 -1) vicinal face of 69 atoms, about 5 layers thick with its lowest 33 atoms held, whose terraces are 11.6 Å wide. It has one guest in each 8.2 Å along the steps. All sites share that cell and k-mesh, and the single points have a dipole correction.", "definitions": "The guest was relaxed from 4 hollow, bridge and top sites in the terrace's middle, and from 8 at the step: the hollows beside its edge or its foot, which is the lower terrace's first bare row, and the edge's bridges and tops. Of those starts, 4 were stopped after at most 15 steps, while still moving and over 0.5 eV above the lowest at the same place. Starts that ended alike are listed once, and one that slid to a repeat of a terrace's site nearer to a step is left out, though it can lie lower. Up to three sites at each place, within 0.15 eV of its lowest, then had each method's single point. No vibrations were calculated, so some sites may be saddles. Sites under the surface, at kinks or in place of a host's atom weren't tried, and may lie lower. The binding is the lowest energy in the terrace's middle less the lowest at the step, so a positive one means that the guest gathers at steps. The ratio of occupancies is the Boltzmann factor of that alone, for dilute guests in equilibrium. The change in the step's energy is for moving one guest from the terraces to each 8.2 Å of step. Distances are PBEsol's, with the edge and the terrace's plane taken at the unrelaxed sites, and neighbours' coordinates are along the step, across it towards the lower terrace, and up from the terrace. A change in the work function is from the clean slab's, is converged only to about 0.04 eV, and is left out where a run's density hadn't settled enough for that.", "known_errors": "This method missed our check against 30 observations of whether a guest gathers at steps, which asked it to beat always guessing steps. The sign of r²SCAN+rVV10's binding was right in 27 of the 29 that it was run on, and PBEsol's and RPBE's in 28 of 30, exactly as many as by that guess. Every wrong sign was that of a binding within about 0.06 eV of zero, and r²SCAN+rVV10's for Fe in Pt compared unlike magnetic states. The test is weak: only two of the observed guests stay on terraces, several were seen as rows and not as single atoms, and it doesn't test the binding's size. Those counts are for our usual k-mesh. On a denser one, r²SCAN+rVV10's binding of S on Cu(100) goes from just under zero to 0.02 eV, which makes that sign wrong too. The cell's size is the largest numerical error that we found. In PBEsol tests of guests on Cu, Mo and Ru, terraces about 1.5 times as wide moved the binding by 0.01 to 0.12 eV, which is 5 to 40% of those over 0.1 eV. From five to seven layers, that of Cu in Mo ranged from 0.30 to 0.35 eV. From five to eight, that of In in Cu fell from 0.13 to 0.09 eV, though on a denser k-mesh only from 0.11 to 0.10. Denser meshes moved four guests' bindings by at most 0.02 eV (17%), but that of S on a thinner slab of Cu(100) from 0.03 to 0.06 eV. For 40 guests on Cu and Ag that we chose for their sensitivity to the mesh, one 1.4 times as dense each way as our usual one moved the bindings by a median of 0.03 eV and by at most 0.05 eV, and those over 0.1 eV by 4 to 30%. On Al, a mesh 1.7 times as dense each way as our usual one moved them by up to 0.05 eV, which took that of Ag from 0.25 to 0.20 eV (20%). Relaxing in each method moved those of In and O on Cu, which have no spin, by under 0.01 eV (5%). In r²SCAN+rVV10 it lowered that of Mo in Cu, whose moment differs between methods, by 0.03 eV (19%). Randomly moved starts found no lower site in four cases.", "binding_to_the_step_eV": {"r²SCAN+rVV10": -0.23, "PBEsol": -0.15, "RPBE": -0.23}, "agreement": "The methods agree on its sign, and their range is 38% of their mean.", "lowest_at_the_step": {"r²SCAN+rVV10": "site 3", "PBEsol": "site 3", "RPBE": "site 3, or site 4, within 0.05 eV"}, "check_of_the_k_mesh": "On the relaxations' mesh, which is about 1.5 times as coarse each way, PBEsol's binding changes by +9 meV (6%), and its energies relative to the terrace by up to 11 meV. The values' own mesh usually errs by much less.", "log10_of_the_ratio_of_the_best_step_site's_occupancy_to_the_best_terrace_site's": {"25 °C": {"r²SCAN+rVV10": -3.9, "PBEsol": -2.6, "RPBE": -3.9}, "200 °C": {"r²SCAN+rVV10": -2.4, "PBEsol": -1.6, "RPBE": -2.4}, "400 °C": {"r²SCAN+rVV10": -1.7, "PBEsol": -1.1, "RPBE": -1.7}}, "change_in_the_step's_energy_at_this_coverage_meV_per_ang": {"r²SCAN+rVV10": 28, "PBEsol": 18, "RPBE": 28}, "clean_step_energy_from_thicker_slabs_meV_per_ang": {"r²SCAN+rVV10": 220, "PBEsol": 209, "RPBE": 180}, "sites": [{"site": 1, "place": "on the terrace", "nearest_atoms": "3 W of the terrace at 1.99 to 2.33 Å", "above_the_terrace's_plane_ang": 1.02, "energy_relative_to_the_lowest_on_the_terrace_eV": {"r²SCAN+rVV10": 0.0, "PBEsol": 0.0, "RPBE": 0.0}, "neighbours_from_the_guest_ang": ["W -1.01 1.34 -1.07", "W 0.96 -1.39 -1.08", "W 1.72 1.22 -1.00", "W -1.76 -1.28 -1.02", "W -0.02 -0.04 -3.28"]}, {"site": 2, "place": "on the terrace", "nearest_atoms": "2 W of the terrace at 1.94 Å", "above_the_terrace's_plane_ang": 1.29, "energy_above_this_place's_lowest_in_the_relaxations_eV": {"PBEsol": 1.0}}, {"site": 3, "place": "at the step", "nearest_atoms": "1 W of the edge at 2.12 Å, 1 W of the terrace at 2.13 Å and 2 W of the foot at 2.14 to 2.15 Å", "beyond_the_edge_ang": 2.11, "above_the_edge_ang": -0.87, "energy_relative_to_the_lowest_on_the_terrace_eV": {"r²SCAN+rVV10": 0.23, "PBEsol": 0.15, "RPBE": 0.23}, "change_in_the_work_function_eV": {"PBEsol": 0.06}, "neighbours_from_the_guest_ang": ["W -0.26 -1.98 0.68", "W -0.33 1.67 -1.29", "W -1.39 -0.82 -1.41", "W 1.49 -0.78 -1.34"]}, {"site": 4, "place": "at the step", "nearest_atoms": "1 W of the edge at 1.99 Å and 2 W of the terrace at 2.00 to 2.32 Å", "beyond_the_edge_ang": -1.34, "above_the_edge_ang": 0.99, "energy_relative_to_the_lowest_on_the_terrace_eV": {"r²SCAN+rVV10": 0.3, "PBEsol": 0.27, "RPBE": 0.27}}], "clean_slab_in_PBEsol": {"work_function_eV": 4.7, "atom_of_the_terrace": {"neighbours_within_3.3_ang": 10, "filled_d_states'_centre_relative_to_the_Fermi_level_eV": -2.42}, "atom_of_the_foot": {"neighbours_within_3.3_ang": 12, "filled_d_states'_centre_relative_to_the_Fermi_level_eV": -2.63}, "atom_of_the_edge": {"neighbours_within_3.3_ang": 8, "filled_d_states'_centre_relative_to_the_Fermi_level_eV": -2.23}}, "bulk_lattices_ang": {"r²SCAN+rVV10": {"a": 3.168}, "PBEsol": {"a": 3.156}, "RPBE": {"a": 3.198}}, "run_times": ["r²SCAN+rVV10 fit of a bulk lattice, in VASP (1 atoms): 93 s on 16 vCPUs (AMD EPYC).", "PBEsol fit of a bulk lattice, in VASP (1 atoms): 35 s on 16 vCPUs (AMD EPYC).", "RPBE fit of a bulk lattice, in VASP (1 atoms): 32 s on 16 vCPUs (AMD EPYC).", "PBEsol relaxation of a slab, in VASP (23 atoms): 814 s on 16 vCPUs (AMD EPYC).", "PBEsol relaxation of a slab, in VASP, which ended unfinished, 8 runs (70 atoms): 1,134 to 2,680 s each on 32 vCPUs (AMD EPYC).", "PBEsol relaxation of a slab, in VASP, 8 runs (70 atoms): 1,223 to 3,973 s each on 32 vCPUs (AMD EPYC, Intel Xeon).", "PBEsol single point of a slab, in VASP, 5 runs (69 to 70 atoms): 987 to 1,494 s each on 32 vCPUs (AMD EPYC, Intel Xeon).", "r²SCAN+rVV10 single point of a slab, in VASP, 3 runs (70 atoms): 1,079 to 1,846 s each on 32 vCPUs (AMD EPYC).", "RPBE single point of a slab, in VASP, 3 runs (70 atoms): 1,436 to 1,593 s each on 32 vCPUs (AMD EPYC)."]}